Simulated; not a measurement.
{"formula": "CaMgRhIn3", "space_group": "Pmma", "property": "core-level binding energy in X-ray photoemission", "of": {"line": "Rh 3d5/2"}, "method": {"name": "HSE06 without the valence electrons' spin–orbit coupling, with a core electron lifted to the Fermi level on one atom in a supercell of 48 atoms, and the valence electrons relaxed (ΔSCF)", "program": "dft", "known_error": "In our tests without moments, this calculation in HSE06 put 15 measured lines of elements past Ti too low by 0.4 to 2.8 eV, so only differences between one element's crystals should be set against measurements."}, "notes": ["The energies are the calculation's own, with no measured line to set their scale. In the supercell, the DFT code's search for a lower state of the electrons was off. Satellites, vibrations and surfaces are left out."], "values": {"binding_energy_from_the_fermi_level_eV": 304.61, "counted_from": "the Fermi level"}, "structure": {"cell": {"a": 8.848, "b": 4.008, "c": 7.545}, "sites": [["Ca", "2e", 0.25, 0, 0.4039], ["Mg", "2a", 0, 0, 0], ["Rh", "2e", 0.25, 0, 0.8075], ["In", "2f", 0.25, 0.5, 0.0619], ["In", "4j", 0.0575, 0.5, 0.6917]], "relaxed_in": "r²SCAN", "starting_structure": "a guess, made by putting other elements into another crystal's structure, and relaxing or resizing it with learned potentials"}, "ground_state": {"method": "r²SCAN", "program": "dft", "energy_above_hull_meV_per_atom": 5, "magnetic_order": "none"}, "notes_on_the_results": {"notes": ["The same calculation in plain r²SCAN gives 306.83 eV. Part of that difference is the core's own, and alike in all of the element's crystals."]}, "run_times": {"this_property": ["HSE06 single point (12 atoms, 108 k-points): 28 s on 16 vCPUs (AMD EPYC).", "HSE06 ΔSCF core-level binding energy from a ground state and a spin-polarised core-hole run (48 atoms, 3×3×3 k-mesh): 49 min on 32 vCPUs (Intel Xeon).", "r²SCAN single point (12 atoms, 108 k-points): 22 s on 4 vCPUs (Intel Xeon).", "r²SCAN ΔSCF core-level binding energy from a ground state and a spin-polarised core-hole run (48 atoms, 3×3×3 k-mesh): 2.6 min on 16 vCPUs (AMD EPYC).", "Together these used 27 vCPU-hours."]}}